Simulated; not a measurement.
{"title": "Diffusion of Mg through V₂N, as an interstitial", "series": ["Guests in V₂N, between the sites", "Mg in conducting nitrides, between the sites"], "method": "Plane-wave PAW DFT in our DFT code, in a neutral periodic cell of the ideal crystal, of fixed size, at 0 K, with no zero-point energy or spin–orbit coupling. The learned potential PET-MAD-S 1.6 proposed starting structures, and gives none of the values. r²SCAN relaxed them with quicker settings: a 2×2×2 k-mesh, a smearing of 0.2 eV, coarser grids, larger cores for a host's late metals, and plane waves that fade out around 390 eV. r²SCAN's energies are single points at those structures, on a 6×6×6 mesh (interpolated from a coarser one) with that cutoff at 510 eV and a search for lower electronic and magnetic states, and are extrapolated from a smearing of 0.1 eV to none. PBEsol, RPBE and optB86b-vdW gave single points on the coarse mesh, with spin only where r²SCAN has moments and with those structures stretched to each one's own lattice, and take r²SCAN's correction for the mesh.", "search": "The potential found 39 forms and tried 143 paths between them. r²SCAN then made 35 relaxations, screened the saddles that could matter by single points, and made 26 climbing-image elastic bands, from bent starts. No saddle's vibrations were calculated. The search lets the guest push out a host atom that stays near, but adds no other defect to the ideal crystal. This is diffusion through the perfect lattice, while in a real film grain boundaries are often much faster.", "definitions": "The migration barrier is the highest saddle of the lowest path found on which the guest can travel without end, over the defect's lowest form. The highest saddle over the guest's own element is the solution energy plus the barrier. The guest comes from hexagonal close-packed Mg. A relaxation volume is by how much the defect would swell the crystal at a fixed shape (which the bulk modulus also assumes), and directions are on the conventional cell's three axes.", "known_errors": "Interstitials' barriers in compounds haven't been checked against measurements. In tests, a final mesh 1.6 times as dense moved 9 barriers by 0.01 eV on average (0.4% of their size, and 0.03 eV at most), and 21 vacancies' formation energies by 0.03 eV on average (1.4% of their size, and 0.13 eV at most). Cells of twice the size moved 14 barriers by 0.09 eV on average (3.0% of their size, and 0.39 eV at most), and 12 vacancies' formation energies by 0.07 eV on average (2.3% of their size, and 0.29 eV at most). VASP in our DFT code's place moved 7 barriers by 0.01 eV on average (0.3% of their size, and 0.02 eV at most), and 4 vacancies' formation energies by 0.01 eV on average (0.3% of their size, and 0.02 eV at most). The search can miss a lower path or form. Of 53 routes that a test searched again, twice as hard and with other potentials, 4 ended with a saddle or a resting form over 0.1 eV lower, and 2 with one that much higher, by up to 23% of the barrier. ", "host": {"name": "V₂N", "structure": "ε-Fe₂N type, a hexagonal metal with half its octahedral holes filled", "space_group": "P-31m (162)", "r²SCAN lattice constants, Å": [4.876, 4.876, 4.515], "r²SCAN bulk modulus, GPa": 287, "supercell": "108 sites, at least 10.75 Å from their images", "formation energy, eV per atom": {"r²SCAN": -1.1, "PBEsol": -1.12, "RPBE": -0.85, "optB86b-vdW": -1.1}, "r²SCAN mean Bader charges, e": {"V": 0.89, "N": -1.79}, "r²SCAN chemical potentials, in eV from the pure elements'": {"V-rich": {"V": 0.0, "N": -3.29}, "N-rich": {"V": -1.64, "N": 0.0}}}, "values": {"migration barrier, eV": {"r²SCAN": 1.12, "PBEsol": 0.88, "RPBE": 0.97, "optB86b-vdW": 0.95}, "solution energy, eV": {"r²SCAN": 6.71, "PBEsol": 6.81, "RPBE": 6.58, "optB86b-vdW": 6.46}, "highest saddle over the guest's own element, eV": {"r²SCAN": 7.83, "PBEsol": 7.69, "RPBE": 7.55, "optB86b-vdW": 7.41}, "directions": "That barrier is for travel in all three dimensions.", "with the guest never resting on a host atom's site": {"lowest such form over the lowest of all, eV": {"r²SCAN": 0.33, "PBEsol": 0.2, "RPBE": 0.35, "optB86b-vdW": 0.21}, "migration barrier from that form, eV": {"r²SCAN": 0.79, "PBEsol": 0.68, "RPBE": 0.62, "optB86b-vdW": 0.74}}, "agreement": "r²SCAN, PBEsol, RPBE and optB86b-vdW put the migration barrier from 0.88 to 1.12 eV, a spread of 21% of r²SCAN's value."}, "rates": {"about": "Each is log₁₀ of a rate in s⁻¹, as ν exp(−E/kT) with that functional's energy. ν is 4.7 THz, the frequency in a sine-shaped well of the limiting hop's r²SCAN height, length and mass. That leaves out the entropy and the number of equivalent hops, which can add two or more decades, and an error of 0.1 eV is 0.75 decades at 400 °C.", "one interstitial's passages over the highest saddle": {"100 °C": {"r²SCAN": -2.5, "PBEsol": 0.8, "RPBE": -0.4, "optB86b-vdW": -0.2}, "400 °C": {"r²SCAN": 4.3, "PBEsol": 6.1, "RPBE": 5.4, "optB86b-vdW": 5.5}, "800 °C": {"r²SCAN": 7.4, "PBEsol": 8.6, "RPBE": 8.1, "optB86b-vdW": 8.2}}}, "the lowest form, in r²SCAN": {"form": "The guest is on a site of V, 0.08 Å from its centre. An atom of V (3.4 Å from the guest) lies off the sites, 2.18 Å from an atom of N.", "guest's nearest atoms' distances, Å": {"N": [2.06, 2.06, 2.09]}, "guest's Bader charge, e": 1.64, "guest's Bader volume, Å³": 4.7, "guest's moment, μB": 0.0, "relaxation volume, Å³": 16.3, "atoms around the guest (x y z from it, Å)": "N 0.70 -1.41 1.34; N 0.78 1.57 -1.09; N -1.69 0.07 1.22; V 1.42 0.24 -2.33; V -0.90 1.49 -2.16; V -0.89 -1.39 -2.26; V -0.08 -2.81 0.10; V -2.50 -1.31 0.05; V 2.41 1.53 0.02; V -0.88 -1.34 2.37; V 1.62 0.00 2.39; V -2.49 1.49 0.09; V -0.07 2.92 0.02; V -0.90 1.45 2.38; V 2.37 -1.77 0.52; N -1.67 -2.74 -1.05; N 3.19 0.02 1.12; V 3.21 -0.51 -1.06"}, "the highest saddle, in r²SCAN": {"on a hop in which": "the guest moves 1.57 Å and an atom of V moves 1.24 Å", "guest's nearest atoms' distances, Å": {"N": [2.1, 2.46, 2.58, 2.62], "V": [2.17, 2.26, 2.35, 2.48, 2.65, 2.66]}, "guest's Bader charge, e": 1.47, "guest's Bader volume, Å³": 4.8, "guest's moment, μB": 0.0, "relaxation volume, Å³": 13.9, "atoms around the guest (x y z from it, Å)": "N -0.81 0.54 -1.86; V -0.26 -1.58 -1.46; V 0.98 0.80 1.87; V -0.02 2.23 -0.74; N -0.86 -2.28 0.36; V -1.67 -0.91 1.59; N 1.61 1.98 0.36; N 1.58 -0.87 -1.90; V 2.48 0.58 -0.73; V -2.47 0.57 -0.81; V 0.79 -2.21 1.46; N -0.83 0.56 2.69; V -1.61 1.92 1.47; V 0.77 0.54 -3.02; N 1.62 -0.85 2.68; V 2.39 -2.26 -0.78; V -2.57 -2.26 -0.70"}, "path": {"about": "Energies here are r²SCAN's with the quicker settings, over form A, which is the lowest with the final ones. These hops can be repeated without end, and each round advances the guest by 2.44 Å along [1 1 0] on average.", "forms": {"A": {"energy, eV": 0.0, "form": "The guest is on a site of V, 0.08 Å from its centre. An atom of V (3.4 Å from the guest) lies off the sites, 2.18 Å from an atom of N."}, "B": {"energy, eV": 0.19, "form": "The guest is on a site of V, 0.03 Å from its centre. An atom of V (2.8 Å from the guest) lies off the sites, 2.16 Å from an atom of N."}, "C": {"energy, eV": 0.43, "form": "The guest is on a site of V, 0.06 Å from its centre. An atom of V (3.6 Å from the guest) lies off the sites, 2.16 Å from an atom of N."}, "D": {"energy, eV": 0.42, "form": "The guest is on a site of V, 0.16 Å from its centre. An atom of V (2.6 Å from the guest) lies off the sites, 2.13 Å from an atom of N."}, "E": {"energy, eV": 0.45, "form": "The guest is on a site of V, 0.68 Å from its centre. An atom of V (2.3 Å from the guest) lies off the sites, 2.14 Å from an atom of N."}, "F": {"energy, eV": 0.83, "form": "The guest lies off the sites, 1.95 Å from the nearest."}}, "hops": [{"from": "B", "to": "C", "in which": "an atom of V moves 1.43 Å and an atom of V moves 1.17 Å", "top, eV": 0.86}, {"from": "C", "to": "D", "in which": "an atom of V moves 1.29 Å and an atom of V moves 1.27 Å", "top, eV": 0.74}, {"from": "D", "to": "E", "in which": "an atom of V moves 1.19 Å", "top, eV": 0.83}, {"from": "E", "to": "F", "in which": "the guest moves 1.57 Å and an atom of V moves 1.24 Å", "top, eV": 1.08}, {"from": "F", "to": "E", "in which": "the guest moves 1.57 Å and an atom of V moves 1.24 Å", "top, eV": 1.08}, {"from": "E", "to": "D", "in which": "an atom of V moves 1.19 Å", "top, eV": 0.83}, {"from": "D", "to": "C", "in which": "an atom of V moves 1.29 Å and an atom of V moves 1.27 Å", "top, eV": 0.74}, {"from": "C", "to": "B", "in which": "an atom of V moves 1.43 Å and an atom of V moves 1.17 Å", "top, eV": 0.86}]}, "run_times": ["r²SCAN relaxation of the perfect supercell, in our DFT code (108 atoms): 55 s on 16 vCPUs (AMD EPYC).", "r²SCAN single points at the full cutoff, on the fine mesh with a search for lower electronic states, and on the coarse mesh, in our DFT code (108 atoms): 657 s on 16 vCPUs (AMD EPYC).", "single points in PBEsol, RPBE, optB86b-vdW, in our DFT code (108 atoms): 103 s on 8 vCPUs (AMD EPYC).", "relaxations of a reference crystal or molecule in each functional, in our DFT code, 8 runs (1 to 9 atoms): 6 to 49 s each on 8 vCPUs (AMD EPYC).", "a search for forms and paths with the learned potential PET-MAD-S 1.6, which only proposes structures (109 atoms): 3,702 s on 8 vCPUs (AMD EPYC).", "a stretch of the search for the lowest path, which is many r²SCAN relaxations and elastic bands, in our DFT code (109 atoms): 755 s on one H100.", "r²SCAN single points at the full cutoff, on the fine mesh with a search for lower electronic states, and on the coarse mesh, in our DFT code, 6 runs (109 atoms): 37 to 47 s each on one H100.", "single points in PBEsol, RPBE, optB86b-vdW, in our DFT code (109 atoms): 38 s on one H100."]}